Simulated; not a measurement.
{"series": "Ordered monolayers: R = ethyl; bare W(110); 3.54 molecules per nm²", "what_changes": "the head", "about": "These values are gathered from the members' own records, and the series may have further members that aren't given here. A pair of members is compared in the methods that have both. The methods disagree on it if two put it in opposite orders, each by more than any stated margin, and it's otherwise too close to tell if one is within that margin. Signs are counted likewise. A percentage is null where the mean size is within the margin. Agreement between methods doesn't show that they're right.", "quantities": [{"quantity": "the energy of the equation, per molecule, in eV", "methods_and_checks": ["Plane-wave PAW DFT in VASP 6.6.1, at 0 K with no vibrations. rev-vdW-DF2 relaxed the structures, and r²SCAN+rVV10, optB88-vdW and BEEF-vdW are single points on those. These calculations missed our marks against measured monolayers, as their changes of work function are off by 69 to 87%, mostly too negative, and their energies are unchecked. A second, harder search of 55 random layers found a packing over 0.1 eV lower for 3 of them, by up to 0.3 eV (16%). It moved their changes of work function, which depend strongly on the packing, by about 0.14 eV (12%) on average, and by up to 1.6 eV."], "members": [{"member": "R–COOH → RCOO* + ½ H₂", "note": "A carboxylate has bent over, and binds through its carbon too, with two single C–O bonds. Its dipole is unlike the upright form's.", "rev-vdW-DF2": -2.32, "r²SCAN+rVV10": -2.45, "optB88-vdW": -2.37, "BEEF-vdW": -1.75}, {"member": "R–PO(OH)₂ → RPO₃H* + ½ H₂", "rev-vdW-DF2": -2.81, "r²SCAN+rVV10": -3.03, "optB88-vdW": -2.98, "BEEF-vdW": -2.34}, {"member": "R–SH → RS* + ½ H₂", "rev-vdW-DF2": -2.57, "r²SCAN+rVV10": -2.72, "optB88-vdW": -2.53, "BEEF-vdW": -2.23}], "agreement": {"margin": 0.1, "all methods": {"on_each_member's_sign": {"agree": 3, "disagree": 0}, "on_each_pair's_order": {"agree": 3, "disagree": 0}}, "r²SCAN+rVV10 against rev-vdW-DF2": {"on_each_member's_sign": {"agree": 3, "disagree": 0}, "on_each_pair's_order": {"agree": 3, "disagree": 0}, "mean_difference": -0.167, "mean_absolute_difference_as_percent_of_the_mean_size": 6.5, "mean_absolute_difference_in_changes_between_members_as_percent_of_their_mean_size": 18.4}, "optB88-vdW against rev-vdW-DF2": {"on_each_member's_sign": {"agree": 3, "disagree": 0}, "on_each_pair's_order": {"agree": 3, "disagree": 0}, "mean_difference": -0.06, "mean_absolute_difference_as_percent_of_the_mean_size": 3.4, "mean_absolute_difference_in_changes_between_members_as_percent_of_their_mean_size": 42.9}, "BEEF-vdW against rev-vdW-DF2": {"on_each_member's_sign": {"agree": 3, "disagree": 0}, "on_each_pair's_order": {"agree": 3, "disagree": 0}, "mean_difference": 0.46, "mean_absolute_difference_as_percent_of_the_mean_size": 17.9, "mean_absolute_difference_in_changes_between_members_as_percent_of_their_mean_size": 46.9}}}, {"quantity": "the change of work function, in eV", "methods_and_checks": ["Plane-wave PAW DFT in VASP 6.6.1, at 0 K with no vibrations. rev-vdW-DF2 relaxed the structures, and r²SCAN+rVV10, optB88-vdW and BEEF-vdW are single points on those. These calculations missed our marks against measured monolayers, as their changes of work function are off by 69 to 87%, mostly too negative, and their energies are unchecked. A second, harder search of 55 random layers found a packing over 0.1 eV lower for 3 of them, by up to 0.3 eV (16%). It moved their changes of work function, which depend strongly on the packing, by about 0.14 eV (12%) on average, and by up to 1.6 eV."], "members": [{"member": "R–COOH → RCOO* + ½ H₂", "note": "A carboxylate has bent over, and binds through its carbon too, with two single C–O bonds. Its dipole is unlike the upright form's.", "rev-vdW-DF2": -1.1, "r²SCAN+rVV10": -1.22, "optB88-vdW": -1.04, "BEEF-vdW": -0.98}, {"member": "R–PO(OH)₂ → RPO₃H* + ½ H₂", "rev-vdW-DF2": -2.09, "r²SCAN+rVV10": -2.23, "optB88-vdW": -2.05, "BEEF-vdW": -2.0}, {"member": "R–SH → RS* + ½ H₂", "rev-vdW-DF2": -1.9, "r²SCAN+rVV10": -2.02, "optB88-vdW": -1.86, "BEEF-vdW": -1.76}], "agreement": {"margin": 0.3, "all methods": {"on_each_member's_sign": {"agree": 3, "disagree": 0}, "on_each_pair's_order": {"agree": 2, "disagree": 0, "too_close_to_tell": 1}}, "r²SCAN+rVV10 against rev-vdW-DF2": {"on_each_member's_sign": {"agree": 3, "disagree": 0}, "on_each_pair's_order": {"agree": 2, "disagree": 0, "too_close_to_tell": 1}, "mean_difference": -0.127, "mean_absolute_difference_as_percent_of_the_mean_size": 7.5, "mean_absolute_difference_in_changes_between_members_as_percent_of_their_mean_size": 2.0}, "optB88-vdW against rev-vdW-DF2": {"on_each_member's_sign": {"agree": 3, "disagree": 0}, "on_each_pair's_order": {"agree": 2, "disagree": 0, "too_close_to_tell": 1}, "mean_difference": 0.0467, "mean_absolute_difference_as_percent_of_the_mean_size": 2.8, "mean_absolute_difference_in_changes_between_members_as_percent_of_their_mean_size": 2.0}, "BEEF-vdW against rev-vdW-DF2": {"on_each_member's_sign": {"agree": 3, "disagree": 0}, "on_each_pair's_order": {"agree": 2, "disagree": 0, "too_close_to_tell": 1}, "mean_difference": 0.117, "mean_absolute_difference_as_percent_of_the_mean_size": 6.9, "mean_absolute_difference_in_changes_between_members_as_percent_of_their_mean_size": 5.1}}}]}